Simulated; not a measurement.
{"formula": "Hf5Co2In4", "space_group": "Pbam", "property": "orbital make-up of the electronic states", "method": {"name": "r²SCAN, with Löwdin's projections of the states", "program": "our DFT code", "known_error": "In our tests on 61 crystals, our DFT code and VASP agreed within 0.05 eV on a centre and 1 point on a share nine times in ten, but another choice of orbitals often changes a share by 10 to 60% of itself, and typically moves a centre by 0.1 eV, or by 0.3 for an early metal's d and 0.7 for a metal's p."}, "notes": ["Our DFT code projects the states on free atoms' orbitals, made orthogonal by Löwdin's method, and our own script averages over energy, so counts and shares are approximate.", "A shell's centre is the mean energy of the middle 80% of its filled states, over all its element's atoms, and its marks are the means around their 10% and 90% points. Its count includes its share of the bonds, so a formally empty shell has one too.", "Energies are from the Fermi level, and states are counted down to −12 eV, or −17 for Hf 5d, In 5s and In 5p. A shell may have gaps between its marks, so its centre is a mean and needn't be a level. Weight in a distant band can pull a mark far out, and the centre too.", "Densities of states are of both spins, and are converged to about 5%, except beside narrow peaks and in dips. Those at the Fermi level are averaged over about 0.1 eV, so beside a steep edge they take in its tail.", "The rest of the states lies in shells that aren't named, such as most elements' outer s, or in no orbital, as between the atoms. Most metals' empty p shells aren't projected on, so their neighbours' counts and shares take in part of that weight.", "These states are calculated without spin–orbit coupling, which would split Hf 5d and In 5p.", "The remaining notes are on the crystal's structure and ground state.", "r²SCAN can give a metal moments that are too large, or that the real one lacks, and can choose the wrong order."], "structure": {"cell": {"a": 7.487, "b": 17.159, "c": 3.287}, "sites": [["Hf", "2a", 0, 0, 0], ["Hf", "4g", 0.1415, 0.4154, 0], ["Hf", "4g", 0.2321, 0.723, 0], ["Co", "4h", 0.0545, 0.3052, 0.5], ["In", "4h", 0.0528, 0.8488, 0.5], ["In", "4h", 0.1928, 0.5671, 0.5]], "relaxed_in": "r²SCAN", "starting_structure": "a guess, made by putting other elements into another crystal's structure, and relaxing or resizing it with learned potentials"}, "values": {"filled_shells": {"Hf 5d": {"electrons_per_atom": 3.1, "centre_eV": -2.28, "lower_mark_eV": -5.4, "upper_mark_eV": -0.5}, "Co 3d": {"electrons_per_atom": 7.8, "centre_eV": -2.34, "lower_mark_eV": -3.5, "upper_mark_eV": -1.3}, "In 5s": {"electrons_per_atom": 1.0, "centre_eV": -6.61, "lower_mark_eV": -8.8, "upper_mark_eV": -3.2}, "In 5p": {"electrons_per_atom": 2.4, "centre_eV": -3.25, "lower_mark_eV": -6.9, "upper_mark_eV": -1.0}}, "states_at_the_fermi_level_per_eV_per_atom": 0.21, "mean_states_per_eV_per_atom_in_ranges_from_the_fermi_level": {"−1.5 to 0 eV": 0.63, "−0.3 to 0 eV": 0.38, "0 to 0.3 eV": 0.35, "0 to 1.5 eV": 0.65}, "shares_at_the_fermi_level_percent": {"Hf 5d": 60, "Co 3d": 15, "In 5p": 14, "In 5s": 2, "the rest": 9}, "states_at_the_fermi_level_per_eV_per_atom_of_its_element": {"Hf 5d": 0.28, "Co 3d": 0.18, "In 5s": 0.011, "In 5p": 0.085}}, "ground_state": {"method": "r²SCAN", "program": "our DFT code", "energy_above_hull_meV_per_atom": 0, "magnetic_order": "antiferromagnetic"}, "notes_on_the_results": {"notes": ["Within 1.5 eV of the Fermi level the density of states, per eV and atom and averaged over about 0.1 eV, is highest (1.04) at the lower end of that range. Within 1.5 eV of the Fermi level it is lowest (0.21) at the Fermi level."]}, "run_times": {"this_property": ["Our DFT code, r²SCAN single point with density of states (22 atoms, 165 k-points, 720-point k-mesh for the density of states, spin-polarised): 15 min on 16 vCPUs (Intel Xeon)."]}}